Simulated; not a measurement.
{"series": "Thermal ALD from Rh(CH2CHCH2)3 and O2 and then H2", "what_changes": "the film or its face", "about": "These values are gathered from the members' own records, and the series may have further members that aren't given here. A pair of members is compared in the methods that have both. The methods disagree on it if two put it in opposite orders, each by more than any stated margin, and it's otherwise too close to tell if one is within that margin. Signs are counted likewise. A percentage is null where the mean size is within the margin. Agreement between methods doesn't show that they're right.", "quantities": [{"quantity": "the lowest temperature at which the film grows, limited or not, in K", "methods_and_checks": ["Our own mean-field simulations of thermal ALD on one face of the film, every 25 °C from 50 to 650 °C, with rate constants from plane-wave DFT: rev-vdW-DF2's structures and vibrations, and each functional's single points. Doses are 10 Pa of the precursor for 2 s and 100 Pa of each co-reactant for 10 s. optB88-vdW is close kin to rev-vdW-DF2, and RPBE has no dispersion, which can give a molecule a false barrier to landing. The model has only the film's own surface and buries free carbon only where a quantity says so, so it can miss the decomposition that ends a real window. It assumes that by-products never return, so that an uphill cycle can run, that a dose of Si or B limits itself, and that just one layer of a compound film can react in a cycle, and mixes freely. It also assumes that H and a co-reactant's own species don't crowd the precursor's, though in DFT's layers they do. Many windows rest on that, so a note gives rev-vdW-DF2's value with shared crowding where it differs. Each cycle has its own list of steps, whose choice can change a carbon-bearing precursor's growth hundreds of times, and decide whether there is any. A full layer can jam, since a step's products need their whole size in it, which can give a false lack of growth. Growth can be very sensitive to those sizes: making one residue 7% smaller cut one cycle's a hundredfold, and giving fragments that differ only in H their own sizes, in place of one, moved some onsets by over 200 K, in several functionals alike. Growth counts as the film's where it's near its composition, the precursor doesn't go on depositing with its residues, and no one foreign solid stays favoured, with over one atom a nm² of its foreign elements on the face, through all the doses (in unlimited growth, the precursor's) of the last cycle, or of most of the last ones where they swing. One usually is after some dose, so a real film may be impure. Growth doesn't count as self-limited where a longer dose of the precursor, or of a co-reactant with Al or Zn, was found to raise the deposit steeply, to several layers. All four functionals put every checked deposition from a halide, a carbonyl or RuO4 too far uphill, by about half of its enthalpy's mean size, so a lack of growth, or etching, may be false even where they agree. This model missed our pass mark against published processes (70% of each outcome right, and temperatures within 50 K, better than guessing their median and 75% in order). So did an earlier version, whose cases guided its changes. It ran at its own doses, on flat faces, and is fitted to no case, but wasn't built blind to any. Growth counted, self-limited or not, at any temperature that the paper tried, unless one foreign solid stayed favoured. The figures are rev-vdW-DF2's. Its new cases are too few for a pass. Of 6 processes that grew the metal, it grew it in 3, but all of those are just old cases with one more dose. In 6 that grew an oxide or a nitride, it grew no metal, but nothing else either. For 7 precursors, its temperatures of decomposition were a mean 219 K from the published ones (42% of the absolute temperature; +162 K with its sign), or 120 K (23%; +40 K) if their carbon can become graphite, against 85 K for guessing their median. Many of the published ones are only upper bounds, and one is disputed. On the old cases, which are no test of the changes, it grew the metal in 19 of the 24 that did (RPBE in 4, and rev-vdW-DF2 in 2 if every adsorbate crowds every other), and wrongly in 3 of the 11 that didn't. It was off by 78 K (16%; +58 K) in 18 lowest reported temperatures of growth, against 47 K for guessing, and by 267 K (50%; +255 K) in 8 of decomposition, or 126 K (24%; +37 K) with graphite, against 86 K. Temperatures outside 50 to 650 °C count as those ends, and without graphite 9 of the 15 precursors didn't decompose below 650 °C. Most of the processes that grew the metal burn the ligands of Ru, Rh or Ir, and none confirms the model's growth from a chloride, or of a silicide or an aluminide. The model also missed our pass mark on published processes for Co, Cu, Ni, Pt, W and four nitrides, with no silicide or aluminide among them. They were listed beforehand, but the model was then changed after runs on closely related cycles, and a few weren't calculated. In rev-vdW-DF2 it grew the metal in 13 of 15 that did (7 if every adsorbate crowds every other, and 4 in RPBE), though two of those were only a Cu precursor's own decomposition. The count stayed at 13 until more of nitrogen's steps were added, which made it 14, but that came after these results had been seen, so the gain is no test. It grew the metal in just 2 of 12 more that had been set aside as poorer tests. It grew a conducting nitride in 2 of 10 that did, and only from 450 °C. Of 28 that gave an oxide, another nitride or nothing, it wrongly grew the conductor in 11 (4 with that crowding), and nothing in 14. With O₂ or O₃ as the only co-reactant, all 12 processes of Co, Cu, Ni and W really gave oxides, but it gave the metal in 7. It was off by a mean 122 K (23% of the absolute temperature; +89 K with its sign) in 11 lowest reported temperatures of growth, most of all on the nitrides, against 79 K for guessing their median. In 11 temperatures of decomposition, many only bounds and none on Cu or Ni, it was off by 264 K (51%; +264 K), or 135 K (26%; +84 K) with graphite, against 66 K. Those figures count as 650 °C the 2 that didn't grow below that, and the 7 that didn't decompose (1 with graphite)."], "members": [{"member": "Rh(100)", "note": "Perhaps lower in rev-vdW-DF2, r²SCAN+rVV10 and optB88-vdW. At 225 °C rev-vdW-DF2 favours solid C after Rh(CH2CHCH2)3, by 0.76 eV an atom; and RhO2 after O2, by 0.50 eV an atom. The model keeps such atoms on top, for another dose to remove, so a real film may be less pure, or that solid. As the precursor lands, a ligand already lets go of much of its hold on the metal, so its binding includes that, and its first barriers aren't those of the whole molecule. Whether a search finds such a form is partly chance, and can make similar precursors' binding differ by over 2 eV. The precursor's carbon has no sink in the model's main runs, so any that stays shuts the face, and limits the growth by assumption. A lack of deposition by the precursor alone, or a window's upper end, is therefore no sign that it's stable. In the other limit, if its carbon can also become graphite with no barrier, which may be too easy, the precursor alone first goes on depositing at 200 °C in rev-vdW-DF2. Only bare C atoms and chains become graphite, so any other fragments can jam the face, and delay that by over 100 K. RhO2 leaves as fast as its vapour pressure in the model allows at 350 to 425 °C in RPBE. That rate is an upper bound, and the pressure can be several powers of ten off, so any etching, onset or end of growth there is unsure. Up to 400 °C the film is etched as RhO2 in only some functionals (400 °C in RPBE), so that may be their error. At 400 °C that gas's vapour pressure is about 1e-16 Pa in rev-vdW-DF2, 1e-21 Pa in r²SCAN+rVV10, 1e-17 Pa in optB88-vdW and 1e-4 Pa in RPBE. Near or below the simulated amounts of C* and O*, DFT's layers rebuild the face or react, so their saturation is unsure, and a real face may go on reacting.", "rev-vdW-DF2": 323.0, "r²SCAN+rVV10": 323.0, "optB88-vdW": 323.0, "RPBE": 348.0}, {"member": "Rh(111)", "note": "With shared crowding, 348 K. The cycles already deposit from 323 K in rev-vdW-DF2 (solid C), 323 K in optB88-vdW (solid C) and 373 K in RPBE (solid C), and only the favouring of that solid keeps this from counting. How much of it would form wasn't calculated. At 275 °C rev-vdW-DF2 favours solid C after Rh(CH2CHCH2)3, by 1.17 eV an atom; and RhO2 after O2, by 0.39 eV an atom. The model keeps such atoms on top, for another dose to remove, so a real film may be less pure, or that solid. Its outcome depends on steps whose tops weren't found. As the precursor lands, a ligand already lets go of much of its hold on the metal, so its binding includes that, and its first barriers aren't those of the whole molecule. Whether a search finds such a form is partly chance, and can make similar precursors' binding differ by over 2 eV. The precursor's carbon has no sink in the model's main runs, so any that stays shuts the face, and limits the growth by assumption. A lack of deposition by the precursor alone, or a window's upper end, is therefore no sign that it's stable. In the other limit, if its carbon can also become graphite with no barrier, which may be too easy, the precursor alone first goes on depositing at 175 °C in rev-vdW-DF2. Only bare C atoms and chains become graphite, so any other fragments can jam the face, and delay that by over 100 K. RhO2 leaves as fast as its vapour pressure in the model allows at 350 to 400 °C in RPBE. That rate is an upper bound, and the pressure can be several powers of ten off, so any etching, onset or end of growth there is unsure. Up to 400 °C the film is etched as RhO2 in only some functionals (400 °C in RPBE), so that may be their error. At 400 °C that gas's vapour pressure is about 1e-16 Pa in rev-vdW-DF2, 1e-21 Pa in r²SCAN+rVV10, 1e-17 Pa in optB88-vdW and 1e-4 Pa in RPBE.", "rev-vdW-DF2": 373.0, "r²SCAN+rVV10": 348.0, "optB88-vdW": 423.0, "RPBE": 498.0}, {"member": "Rh(211)", "note": "Perhaps lower in rev-vdW-DF2, r²SCAN+rVV10 and optB88-vdW. The cycles already deposit from 423 K in RPBE (solid C), and only the favouring of that solid keeps this from counting. How much of it would form wasn't calculated. At 225 °C rev-vdW-DF2 favours solid C after Rh(CH2CHCH2)3, by 0.97 eV an atom; and RhO2 after O2, by 0.50 eV an atom. The model keeps such atoms on top, for another dose to remove, so a real film may be less pure, or that solid. In the model all sites are alike, and each fragment and top has the best place that was found, so on this face every site can act as the step's edge, and the terraces have no paths of their own. As the precursor lands, a ligand already lets go of much of its hold on the metal, so its binding includes that, and its first barriers aren't those of the whole molecule. Whether a search finds such a form is partly chance, and can make similar precursors' binding differ by over 2 eV. The precursor's carbon has no sink in the model's main runs, so any that stays shuts the face, and limits the growth by assumption. A lack of deposition by the precursor alone, or a window's upper end, is therefore no sign that it's stable. In the other limit, if its carbon can also become graphite with no barrier, which may be too easy, the precursor alone first goes on depositing at 225 °C in rev-vdW-DF2. Only bare C atoms and chains become graphite, so any other fragments can jam the face, and delay that by over 100 K. RhO2 leaves as fast as its vapour pressure in the model allows at 350 to 425 °C in RPBE. That rate is an upper bound, and the pressure can be several powers of ten off, so any etching, onset or end of growth there is unsure. At 175 to 200 °C in rev-vdW-DF2; 200 °C in r²SCAN+rVV10; 200 to 225 °C in optB88-vdW; 50 °C in RPBE the cycles don't settle, but swing, and their mean is given. Such swings need the model's uniform layer, and may not be real. Up to 400 °C the film is etched as RhO2 in only some functionals (400 °C in RPBE), so that may be their error. At 400 °C that gas's vapour pressure is about 1e-16 Pa in rev-vdW-DF2, 1e-21 Pa in r²SCAN+rVV10, 1e-17 Pa in optB88-vdW and 1e-4 Pa in RPBE. Near or below the simulated amounts of O*, DFT's layers rebuild the face or react, so their saturation is unsure, and a real face may go on reacting.", "rev-vdW-DF2": 323.0, "r²SCAN+rVV10": 323.0, "optB88-vdW": 323.0, "RPBE": 448.0}], "agreement": {"margin": 25.0, "all methods but RPBE": {"on_each_member's_sign": {"agree": 3, "disagree": 0}, "on_each_pair's_order": {"agree": 0, "disagree": 0, "too_close_to_tell": 3}}, "all methods": {"on_each_member's_sign": {"agree": 3, "disagree": 0}, "on_each_pair's_order": {"agree": 0, "disagree": 0, "too_close_to_tell": 3}}, "r²SCAN+rVV10 against rev-vdW-DF2": {"on_each_member's_sign": {"agree": 3, "disagree": 0}, "on_each_pair's_order": {"agree": 0, "disagree": 0, "too_close_to_tell": 3}, "mean_difference": -8.33, "mean_absolute_difference_as_percent_of_the_mean_size": 2.5, "mean_absolute_difference_in_changes_between_members_as_percent_of_their_mean_size": 50.0}, "optB88-vdW against rev-vdW-DF2": {"on_each_member's_sign": {"agree": 3, "disagree": 0}, "on_each_pair's_order": {"agree": 2, "disagree": 0, "too_close_to_tell": 1}, "mean_difference": 16.7, "mean_absolute_difference_as_percent_of_the_mean_size": 4.9, "mean_absolute_difference_in_changes_between_members_as_percent_of_their_mean_size": 100.0}, "RPBE against rev-vdW-DF2": {"on_each_member's_sign": {"agree": 3, "disagree": 0}, "on_each_pair's_order": {"agree": 2, "disagree": 0, "too_close_to_tell": 1}, "mean_difference": 91.7, "mean_absolute_difference_as_percent_of_the_mean_size": 27.0, "mean_absolute_difference_in_changes_between_members_as_percent_of_their_mean_size": 200.0}}}, {"quantity": "the lowest temperature at which one dose of the precursor by itself leaves a C atom a nm² in broken ligands, in K", "methods_and_checks": ["Our own mean-field simulations of thermal ALD on one face of the film, every 25 °C from 50 to 650 °C, with rate constants from plane-wave DFT: rev-vdW-DF2's structures and vibrations, and each functional's single points. Doses are 10 Pa of the precursor for 2 s and 100 Pa of each co-reactant for 10 s. optB88-vdW is close kin to rev-vdW-DF2, and RPBE has no dispersion, which can give a molecule a false barrier to landing. The model has only the film's own surface and buries free carbon only where a quantity says so, so it can miss the decomposition that ends a real window. It assumes that by-products never return, so that an uphill cycle can run, that a dose of Si or B limits itself, and that just one layer of a compound film can react in a cycle, and mixes freely. It also assumes that H and a co-reactant's own species don't crowd the precursor's, though in DFT's layers they do. Many windows rest on that, so a note gives rev-vdW-DF2's value with shared crowding where it differs. Each cycle has its own list of steps, whose choice can change a carbon-bearing precursor's growth hundreds of times, and decide whether there is any. A full layer can jam, since a step's products need their whole size in it, which can give a false lack of growth. Growth can be very sensitive to those sizes: making one residue 7% smaller cut one cycle's a hundredfold, and giving fragments that differ only in H their own sizes, in place of one, moved some onsets by over 200 K, in several functionals alike. Growth counts as the film's where it's near its composition, the precursor doesn't go on depositing with its residues, and no one foreign solid stays favoured, with over one atom a nm² of its foreign elements on the face, through all the doses (in unlimited growth, the precursor's) of the last cycle, or of most of the last ones where they swing. One usually is after some dose, so a real film may be impure. Growth doesn't count as self-limited where a longer dose of the precursor, or of a co-reactant with Al or Zn, was found to raise the deposit steeply, to several layers. All four functionals put every checked deposition from a halide, a carbonyl or RuO4 too far uphill, by about half of its enthalpy's mean size, so a lack of growth, or etching, may be false even where they agree. This model missed our pass mark against published processes (70% of each outcome right, and temperatures within 50 K, better than guessing their median and 75% in order). So did an earlier version, whose cases guided its changes. It ran at its own doses, on flat faces, and is fitted to no case, but wasn't built blind to any. Growth counted, self-limited or not, at any temperature that the paper tried, unless one foreign solid stayed favoured. The figures are rev-vdW-DF2's. Its new cases are too few for a pass. Of 6 processes that grew the metal, it grew it in 3, but all of those are just old cases with one more dose. In 6 that grew an oxide or a nitride, it grew no metal, but nothing else either. For 7 precursors, its temperatures of decomposition were a mean 219 K from the published ones (42% of the absolute temperature; +162 K with its sign), or 120 K (23%; +40 K) if their carbon can become graphite, against 85 K for guessing their median. Many of the published ones are only upper bounds, and one is disputed. On the old cases, which are no test of the changes, it grew the metal in 19 of the 24 that did (RPBE in 4, and rev-vdW-DF2 in 2 if every adsorbate crowds every other), and wrongly in 3 of the 11 that didn't. It was off by 78 K (16%; +58 K) in 18 lowest reported temperatures of growth, against 47 K for guessing, and by 267 K (50%; +255 K) in 8 of decomposition, or 126 K (24%; +37 K) with graphite, against 86 K. Temperatures outside 50 to 650 °C count as those ends, and without graphite 9 of the 15 precursors didn't decompose below 650 °C. Most of the processes that grew the metal burn the ligands of Ru, Rh or Ir, and none confirms the model's growth from a chloride, or of a silicide or an aluminide. The model also missed our pass mark on published processes for Co, Cu, Ni, Pt, W and four nitrides, with no silicide or aluminide among them. They were listed beforehand, but the model was then changed after runs on closely related cycles, and a few weren't calculated. In rev-vdW-DF2 it grew the metal in 13 of 15 that did (7 if every adsorbate crowds every other, and 4 in RPBE), though two of those were only a Cu precursor's own decomposition. The count stayed at 13 until more of nitrogen's steps were added, which made it 14, but that came after these results had been seen, so the gain is no test. It grew the metal in just 2 of 12 more that had been set aside as poorer tests. It grew a conducting nitride in 2 of 10 that did, and only from 450 °C. Of 28 that gave an oxide, another nitride or nothing, it wrongly grew the conductor in 11 (4 with that crowding), and nothing in 14. With O₂ or O₃ as the only co-reactant, all 12 processes of Co, Cu, Ni and W really gave oxides, but it gave the metal in 7. It was off by a mean 122 K (23% of the absolute temperature; +89 K with its sign) in 11 lowest reported temperatures of growth, most of all on the nitrides, against 79 K for guessing their median. In 11 temperatures of decomposition, many only bounds and none on Cu or Ni, it was off by 264 K (51%; +264 K), or 135 K (26%; +84 K) with graphite, against 66 K. Those figures count as 650 °C the 2 that didn't grow below that, and the 7 that didn't decompose (1 with graphite)."], "members": [{"member": "Rh(100)", "note": "Perhaps lower in rev-vdW-DF2, r²SCAN+rVV10, optB88-vdW and RPBE. As the precursor lands, a ligand already lets go of much of its hold on the metal, so its binding includes that, and its first barriers aren't those of the whole molecule. Whether a search finds such a form is partly chance, and can make similar precursors' binding differ by over 2 eV. The precursor's carbon has no sink in the model's main runs, so any that stays shuts the face, and limits the growth by assumption. A lack of deposition by the precursor alone, or a window's upper end, is therefore no sign that it's stable. In the other limit, if its carbon can also become graphite with no barrier, which may be too easy, the precursor alone first goes on depositing at 200 °C in rev-vdW-DF2. Only bare C atoms and chains become graphite, so any other fragments can jam the face, and delay that by over 100 K. Near or below the simulated amounts of C*, DFT's layers rebuild the face or react, so their saturation is unsure, and a real face may go on reacting.", "rev-vdW-DF2": 323.0, "r²SCAN+rVV10": 323.0, "optB88-vdW": 323.0, "RPBE": 323.0}, {"member": "Rh(111)", "note": "Perhaps lower in rev-vdW-DF2, r²SCAN+rVV10, optB88-vdW and RPBE. Its outcome depends on steps whose tops weren't found. As the precursor lands, a ligand already lets go of much of its hold on the metal, so its binding includes that, and its first barriers aren't those of the whole molecule. Whether a search finds such a form is partly chance, and can make similar precursors' binding differ by over 2 eV. The precursor's carbon has no sink in the model's main runs, so any that stays shuts the face, and limits the growth by assumption. A lack of deposition by the precursor alone, or a window's upper end, is therefore no sign that it's stable. In the other limit, if its carbon can also become graphite with no barrier, which may be too easy, the precursor alone first goes on depositing at 175 °C in rev-vdW-DF2. Only bare C atoms and chains become graphite, so any other fragments can jam the face, and delay that by over 100 K.", "rev-vdW-DF2": 323.0, "r²SCAN+rVV10": 323.0, "optB88-vdW": 323.0, "RPBE": 323.0}, {"member": "Rh(211)", "note": "Perhaps lower in rev-vdW-DF2, r²SCAN+rVV10, optB88-vdW and RPBE. In the model all sites are alike, and each fragment and top has the best place that was found, so on this face every site can act as the step's edge, and the terraces have no paths of their own. As the precursor lands, a ligand already lets go of much of its hold on the metal, so its binding includes that, and its first barriers aren't those of the whole molecule. Whether a search finds such a form is partly chance, and can make similar precursors' binding differ by over 2 eV. The precursor's carbon has no sink in the model's main runs, so any that stays shuts the face, and limits the growth by assumption. A lack of deposition by the precursor alone, or a window's upper end, is therefore no sign that it's stable. In the other limit, if its carbon can also become graphite with no barrier, which may be too easy, the precursor alone first goes on depositing at 225 °C in rev-vdW-DF2. Only bare C atoms and chains become graphite, so any other fragments can jam the face, and delay that by over 100 K.", "rev-vdW-DF2": 323.0, "r²SCAN+rVV10": 323.0, "optB88-vdW": 323.0, "RPBE": 323.0}], "agreement": {"margin": 25.0, "all methods but RPBE": {"on_each_member's_sign": {"agree": 3, "disagree": 0}, "on_each_pair's_order": {"agree": 0, "disagree": 0, "too_close_to_tell": 3}}, "all methods": {"on_each_member's_sign": {"agree": 3, "disagree": 0}, "on_each_pair's_order": {"agree": 0, "disagree": 0, "too_close_to_tell": 3}}, "r²SCAN+rVV10 against rev-vdW-DF2": {"on_each_member's_sign": {"agree": 3, "disagree": 0}, "on_each_pair's_order": {"agree": 0, "disagree": 0, "too_close_to_tell": 3}, "mean_difference": 0.0, "mean_absolute_difference_as_percent_of_the_mean_size": 0.0, "mean_absolute_difference_in_changes_between_members_as_percent_of_their_mean_size": null}, "optB88-vdW against rev-vdW-DF2": {"on_each_member's_sign": {"agree": 3, "disagree": 0}, "on_each_pair's_order": {"agree": 0, "disagree": 0, "too_close_to_tell": 3}, "mean_difference": 0.0, "mean_absolute_difference_as_percent_of_the_mean_size": 0.0, "mean_absolute_difference_in_changes_between_members_as_percent_of_their_mean_size": null}, "RPBE against rev-vdW-DF2": {"on_each_member's_sign": {"agree": 3, "disagree": 0}, "on_each_pair's_order": {"agree": 0, "disagree": 0, "too_close_to_tell": 3}, "mean_difference": 0.0, "mean_absolute_difference_as_percent_of_the_mean_size": 0.0, "mean_absolute_difference_in_changes_between_members_as_percent_of_their_mean_size": null}}}, {"quantity": "the lowest temperature at which the precursor by itself goes on depositing if its carbon can also become graphite with no barrier, in K", "methods_and_checks": ["Our own mean-field simulations of thermal ALD on one face of the film, every 25 °C from 50 to 650 °C, with rate constants from plane-wave DFT: rev-vdW-DF2's structures and vibrations, and each functional's single points. Doses are 10 Pa of the precursor for 2 s and 100 Pa of each co-reactant for 10 s. optB88-vdW is close kin to rev-vdW-DF2, and RPBE has no dispersion, which can give a molecule a false barrier to landing. The model has only the film's own surface and buries free carbon only where a quantity says so, so it can miss the decomposition that ends a real window. It assumes that by-products never return, so that an uphill cycle can run, that a dose of Si or B limits itself, and that just one layer of a compound film can react in a cycle, and mixes freely. It also assumes that H and a co-reactant's own species don't crowd the precursor's, though in DFT's layers they do. Many windows rest on that, so a note gives rev-vdW-DF2's value with shared crowding where it differs. Each cycle has its own list of steps, whose choice can change a carbon-bearing precursor's growth hundreds of times, and decide whether there is any. A full layer can jam, since a step's products need their whole size in it, which can give a false lack of growth. Growth can be very sensitive to those sizes: making one residue 7% smaller cut one cycle's a hundredfold, and giving fragments that differ only in H their own sizes, in place of one, moved some onsets by over 200 K, in several functionals alike. Growth counts as the film's where it's near its composition, the precursor doesn't go on depositing with its residues, and no one foreign solid stays favoured, with over one atom a nm² of its foreign elements on the face, through all the doses (in unlimited growth, the precursor's) of the last cycle, or of most of the last ones where they swing. One usually is after some dose, so a real film may be impure. Growth doesn't count as self-limited where a longer dose of the precursor, or of a co-reactant with Al or Zn, was found to raise the deposit steeply, to several layers. All four functionals put every checked deposition from a halide, a carbonyl or RuO4 too far uphill, by about half of its enthalpy's mean size, so a lack of growth, or etching, may be false even where they agree. This model missed our pass mark against published processes (70% of each outcome right, and temperatures within 50 K, better than guessing their median and 75% in order). So did an earlier version, whose cases guided its changes. It ran at its own doses, on flat faces, and is fitted to no case, but wasn't built blind to any. Growth counted, self-limited or not, at any temperature that the paper tried, unless one foreign solid stayed favoured. The figures are rev-vdW-DF2's. Its new cases are too few for a pass. Of 6 processes that grew the metal, it grew it in 3, but all of those are just old cases with one more dose. In 6 that grew an oxide or a nitride, it grew no metal, but nothing else either. For 7 precursors, its temperatures of decomposition were a mean 219 K from the published ones (42% of the absolute temperature; +162 K with its sign), or 120 K (23%; +40 K) if their carbon can become graphite, against 85 K for guessing their median. Many of the published ones are only upper bounds, and one is disputed. On the old cases, which are no test of the changes, it grew the metal in 19 of the 24 that did (RPBE in 4, and rev-vdW-DF2 in 2 if every adsorbate crowds every other), and wrongly in 3 of the 11 that didn't. It was off by 78 K (16%; +58 K) in 18 lowest reported temperatures of growth, against 47 K for guessing, and by 267 K (50%; +255 K) in 8 of decomposition, or 126 K (24%; +37 K) with graphite, against 86 K. Temperatures outside 50 to 650 °C count as those ends, and without graphite 9 of the 15 precursors didn't decompose below 650 °C. Most of the processes that grew the metal burn the ligands of Ru, Rh or Ir, and none confirms the model's growth from a chloride, or of a silicide or an aluminide. The model also missed our pass mark on published processes for Co, Cu, Ni, Pt, W and four nitrides, with no silicide or aluminide among them. They were listed beforehand, but the model was then changed after runs on closely related cycles, and a few weren't calculated. In rev-vdW-DF2 it grew the metal in 13 of 15 that did (7 if every adsorbate crowds every other, and 4 in RPBE), though two of those were only a Cu precursor's own decomposition. The count stayed at 13 until more of nitrogen's steps were added, which made it 14, but that came after these results had been seen, so the gain is no test. It grew the metal in just 2 of 12 more that had been set aside as poorer tests. It grew a conducting nitride in 2 of 10 that did, and only from 450 °C. Of 28 that gave an oxide, another nitride or nothing, it wrongly grew the conductor in 11 (4 with that crowding), and nothing in 14. With O₂ or O₃ as the only co-reactant, all 12 processes of Co, Cu, Ni and W really gave oxides, but it gave the metal in 7. It was off by a mean 122 K (23% of the absolute temperature; +89 K with its sign) in 11 lowest reported temperatures of growth, most of all on the nitrides, against 79 K for guessing their median. In 11 temperatures of decomposition, many only bounds and none on Cu or Ni, it was off by 264 K (51%; +264 K), or 135 K (26%; +84 K) with graphite, against 66 K. Those figures count as 650 °C the 2 that didn't grow below that, and the 7 that didn't decompose (1 with graphite)."], "members": [{"member": "Rh(100)", "note": "With shared crowding, 498 K. As the precursor lands, a ligand already lets go of much of its hold on the metal, so its binding includes that, and its first barriers aren't those of the whole molecule. Whether a search finds such a form is partly chance, and can make similar precursors' binding differ by over 2 eV. The precursor's carbon has no sink in the model's main runs, so any that stays shuts the face, and limits the growth by assumption. A lack of deposition by the precursor alone, or a window's upper end, is therefore no sign that it's stable. In the other limit, if its carbon can also become graphite with no barrier, which may be too easy, the precursor alone first goes on depositing at 200 °C in rev-vdW-DF2. Only bare C atoms and chains become graphite, so any other fragments can jam the face, and delay that by over 100 K. Near or below the simulated amounts of C*, DFT's layers rebuild the face or react, so their saturation is unsure, and a real face may go on reacting.", "rev-vdW-DF2": 473.0, "r²SCAN+rVV10": 473.0, "optB88-vdW": 473.0, "RPBE": 473.0}, {"member": "Rh(111)", "note": "Its outcome depends on steps whose tops weren't found. As the precursor lands, a ligand already lets go of much of its hold on the metal, so its binding includes that, and its first barriers aren't those of the whole molecule. Whether a search finds such a form is partly chance, and can make similar precursors' binding differ by over 2 eV. The precursor's carbon has no sink in the model's main runs, so any that stays shuts the face, and limits the growth by assumption. A lack of deposition by the precursor alone, or a window's upper end, is therefore no sign that it's stable. In the other limit, if its carbon can also become graphite with no barrier, which may be too easy, the precursor alone first goes on depositing at 175 °C in rev-vdW-DF2. Only bare C atoms and chains become graphite, so any other fragments can jam the face, and delay that by over 100 K.", "rev-vdW-DF2": 448.0, "r²SCAN+rVV10": 473.0, "optB88-vdW": 448.0, "RPBE": 423.0}, {"member": "Rh(211)", "note": "In the model all sites are alike, and each fragment and top has the best place that was found, so on this face every site can act as the step's edge, and the terraces have no paths of their own. As the precursor lands, a ligand already lets go of much of its hold on the metal, so its binding includes that, and its first barriers aren't those of the whole molecule. Whether a search finds such a form is partly chance, and can make similar precursors' binding differ by over 2 eV. The precursor's carbon has no sink in the model's main runs, so any that stays shuts the face, and limits the growth by assumption. A lack of deposition by the precursor alone, or a window's upper end, is therefore no sign that it's stable. In the other limit, if its carbon can also become graphite with no barrier, which may be too easy, the precursor alone first goes on depositing at 225 °C in rev-vdW-DF2. Only bare C atoms and chains become graphite, so any other fragments can jam the face, and delay that by over 100 K.", "rev-vdW-DF2": 498.0, "r²SCAN+rVV10": 498.0, "optB88-vdW": 523.0, "RPBE": 473.0}], "agreement": {"margin": 25.0, "all methods but RPBE": {"on_each_member's_sign": {"agree": 3, "disagree": 0}, "on_each_pair's_order": {"agree": 0, "disagree": 0, "too_close_to_tell": 3}}, "all methods": {"on_each_member's_sign": {"agree": 3, "disagree": 0}, "on_each_pair's_order": {"agree": 0, "disagree": 0, "too_close_to_tell": 3}}, "r²SCAN+rVV10 against rev-vdW-DF2": {"on_each_member's_sign": {"agree": 3, "disagree": 0}, "on_each_pair's_order": {"agree": 0, "disagree": 0, "too_close_to_tell": 3}, "mean_difference": 8.33, "mean_absolute_difference_as_percent_of_the_mean_size": 1.8, "mean_absolute_difference_in_changes_between_members_as_percent_of_their_mean_size": 50.0}, "optB88-vdW against rev-vdW-DF2": {"on_each_member's_sign": {"agree": 3, "disagree": 0}, "on_each_pair's_order": {"agree": 1, "disagree": 0, "too_close_to_tell": 2}, "mean_difference": 8.33, "mean_absolute_difference_as_percent_of_the_mean_size": 1.8, "mean_absolute_difference_in_changes_between_members_as_percent_of_their_mean_size": 50.0}, "RPBE against rev-vdW-DF2": {"on_each_member's_sign": {"agree": 3, "disagree": 0}, "on_each_pair's_order": {"agree": 1, "disagree": 0, "too_close_to_tell": 2}, "mean_difference": -16.7, "mean_absolute_difference_as_percent_of_the_mean_size": 3.5, "mean_absolute_difference_in_changes_between_members_as_percent_of_their_mean_size": 50.0}}}, {"quantity": "the width of the film's window of self-limited growth up to 400 °C, in K (25 for each temperature in it)", "methods_and_checks": ["Our own mean-field simulations of thermal ALD on one face of the film, every 25 °C from 50 to 650 °C, with rate constants from plane-wave DFT: rev-vdW-DF2's structures and vibrations, and each functional's single points. Doses are 10 Pa of the precursor for 2 s and 100 Pa of each co-reactant for 10 s. optB88-vdW is close kin to rev-vdW-DF2, and RPBE has no dispersion, which can give a molecule a false barrier to landing. The model has only the film's own surface and buries free carbon only where a quantity says so, so it can miss the decomposition that ends a real window. It assumes that by-products never return, so that an uphill cycle can run, that a dose of Si or B limits itself, and that just one layer of a compound film can react in a cycle, and mixes freely. It also assumes that H and a co-reactant's own species don't crowd the precursor's, though in DFT's layers they do. Many windows rest on that, so a note gives rev-vdW-DF2's value with shared crowding where it differs. Each cycle has its own list of steps, whose choice can change a carbon-bearing precursor's growth hundreds of times, and decide whether there is any. A full layer can jam, since a step's products need their whole size in it, which can give a false lack of growth. Growth can be very sensitive to those sizes: making one residue 7% smaller cut one cycle's a hundredfold, and giving fragments that differ only in H their own sizes, in place of one, moved some onsets by over 200 K, in several functionals alike. Growth counts as the film's where it's near its composition, the precursor doesn't go on depositing with its residues, and no one foreign solid stays favoured, with over one atom a nm² of its foreign elements on the face, through all the doses (in unlimited growth, the precursor's) of the last cycle, or of most of the last ones where they swing. One usually is after some dose, so a real film may be impure. Growth doesn't count as self-limited where a longer dose of the precursor, or of a co-reactant with Al or Zn, was found to raise the deposit steeply, to several layers. All four functionals put every checked deposition from a halide, a carbonyl or RuO4 too far uphill, by about half of its enthalpy's mean size, so a lack of growth, or etching, may be false even where they agree. This model missed our pass mark against published processes (70% of each outcome right, and temperatures within 50 K, better than guessing their median and 75% in order). So did an earlier version, whose cases guided its changes. It ran at its own doses, on flat faces, and is fitted to no case, but wasn't built blind to any. Growth counted, self-limited or not, at any temperature that the paper tried, unless one foreign solid stayed favoured. The figures are rev-vdW-DF2's. Its new cases are too few for a pass. Of 6 processes that grew the metal, it grew it in 3, but all of those are just old cases with one more dose. In 6 that grew an oxide or a nitride, it grew no metal, but nothing else either. For 7 precursors, its temperatures of decomposition were a mean 219 K from the published ones (42% of the absolute temperature; +162 K with its sign), or 120 K (23%; +40 K) if their carbon can become graphite, against 85 K for guessing their median. Many of the published ones are only upper bounds, and one is disputed. On the old cases, which are no test of the changes, it grew the metal in 19 of the 24 that did (RPBE in 4, and rev-vdW-DF2 in 2 if every adsorbate crowds every other), and wrongly in 3 of the 11 that didn't. It was off by 78 K (16%; +58 K) in 18 lowest reported temperatures of growth, against 47 K for guessing, and by 267 K (50%; +255 K) in 8 of decomposition, or 126 K (24%; +37 K) with graphite, against 86 K. Temperatures outside 50 to 650 °C count as those ends, and without graphite 9 of the 15 precursors didn't decompose below 650 °C. Most of the processes that grew the metal burn the ligands of Ru, Rh or Ir, and none confirms the model's growth from a chloride, or of a silicide or an aluminide. The model also missed our pass mark on published processes for Co, Cu, Ni, Pt, W and four nitrides, with no silicide or aluminide among them. They were listed beforehand, but the model was then changed after runs on closely related cycles, and a few weren't calculated. In rev-vdW-DF2 it grew the metal in 13 of 15 that did (7 if every adsorbate crowds every other, and 4 in RPBE), though two of those were only a Cu precursor's own decomposition. The count stayed at 13 until more of nitrogen's steps were added, which made it 14, but that came after these results had been seen, so the gain is no test. It grew the metal in just 2 of 12 more that had been set aside as poorer tests. It grew a conducting nitride in 2 of 10 that did, and only from 450 °C. Of 28 that gave an oxide, another nitride or nothing, it wrongly grew the conductor in 11 (4 with that crowding), and nothing in 14. With O₂ or O₃ as the only co-reactant, all 12 processes of Co, Cu, Ni and W really gave oxides, but it gave the metal in 7. It was off by a mean 122 K (23% of the absolute temperature; +89 K with its sign) in 11 lowest reported temperatures of growth, most of all on the nitrides, against 79 K for guessing their median. In 11 temperatures of decomposition, many only bounds and none on Cu or Ni, it was off by 264 K (51%; +264 K), or 135 K (26%; +84 K) with graphite, against 66 K. Those figures count as 650 °C the 2 that didn't grow below that, and the 7 that didn't decompose (1 with graphite)."], "members": [{"member": "Rh(100)", "note": "With shared crowding, 325 K. The precursor's own deposition leaves 150 K of rev-vdW-DF2's window if its carbon can also become graphite with no barrier. At 225 °C rev-vdW-DF2 favours solid C after Rh(CH2CHCH2)3, by 0.76 eV an atom; and RhO2 after O2, by 0.50 eV an atom. The model keeps such atoms on top, for another dose to remove, so a real film may be less pure, or that solid. As the precursor lands, a ligand already lets go of much of its hold on the metal, so its binding includes that, and its first barriers aren't those of the whole molecule. Whether a search finds such a form is partly chance, and can make similar precursors' binding differ by over 2 eV. The precursor's carbon has no sink in the model's main runs, so any that stays shuts the face, and limits the growth by assumption. A lack of deposition by the precursor alone, or a window's upper end, is therefore no sign that it's stable. In the other limit, if its carbon can also become graphite with no barrier, which may be too easy, the precursor alone first goes on depositing at 200 °C in rev-vdW-DF2. Only bare C atoms and chains become graphite, so any other fragments can jam the face, and delay that by over 100 K. RhO2 leaves as fast as its vapour pressure in the model allows at 350 to 425 °C in RPBE. That rate is an upper bound, and the pressure can be several powers of ten off, so any etching, onset or end of growth there is unsure. Up to 400 °C the film is etched as RhO2 in only some functionals (400 °C in RPBE), so that may be their error. At 400 °C that gas's vapour pressure is about 1e-16 Pa in rev-vdW-DF2, 1e-21 Pa in r²SCAN+rVV10, 1e-17 Pa in optB88-vdW and 1e-4 Pa in RPBE. Near or below the simulated amounts of C* and O*, DFT's layers rebuild the face or react, so their saturation is unsure, and a real face may go on reacting.", "rev-vdW-DF2": 375.0, "r²SCAN+rVV10": 375.0, "optB88-vdW": 375.0, "RPBE": 325.0}, {"member": "Rh(111)", "note": "With shared crowding, 350 K. The precursor's own deposition leaves 50 K of rev-vdW-DF2's window if its carbon can also become graphite with no barrier. At 275 °C rev-vdW-DF2 favours solid C after Rh(CH2CHCH2)3, by 1.17 eV an atom; and RhO2 after O2, by 0.39 eV an atom. The model keeps such atoms on top, for another dose to remove, so a real film may be less pure, or that solid. Its outcome depends on steps whose tops weren't found. As the precursor lands, a ligand already lets go of much of its hold on the metal, so its binding includes that, and its first barriers aren't those of the whole molecule. Whether a search finds such a form is partly chance, and can make similar precursors' binding differ by over 2 eV. The precursor's carbon has no sink in the model's main runs, so any that stays shuts the face, and limits the growth by assumption. A lack of deposition by the precursor alone, or a window's upper end, is therefore no sign that it's stable. In the other limit, if its carbon can also become graphite with no barrier, which may be too easy, the precursor alone first goes on depositing at 175 °C in rev-vdW-DF2. Only bare C atoms and chains become graphite, so any other fragments can jam the face, and delay that by over 100 K. RhO2 leaves as fast as its vapour pressure in the model allows at 350 to 400 °C in RPBE. That rate is an upper bound, and the pressure can be several powers of ten off, so any etching, onset or end of growth there is unsure. Up to 400 °C the film is etched as RhO2 in only some functionals (400 °C in RPBE), so that may be their error. At 400 °C that gas's vapour pressure is about 1e-16 Pa in rev-vdW-DF2, 1e-21 Pa in r²SCAN+rVV10, 1e-17 Pa in optB88-vdW and 1e-4 Pa in RPBE.", "rev-vdW-DF2": 300.0, "r²SCAN+rVV10": 350.0, "optB88-vdW": 175.0, "RPBE": 150.0}, {"member": "Rh(211)", "note": "With shared crowding, 325 K. The precursor's own deposition leaves 200 K of rev-vdW-DF2's window if its carbon can also become graphite with no barrier. At 225 °C rev-vdW-DF2 favours solid C after Rh(CH2CHCH2)3, by 0.97 eV an atom; and RhO2 after O2, by 0.50 eV an atom. The model keeps such atoms on top, for another dose to remove, so a real film may be less pure, or that solid. In the model all sites are alike, and each fragment and top has the best place that was found, so on this face every site can act as the step's edge, and the terraces have no paths of their own. As the precursor lands, a ligand already lets go of much of its hold on the metal, so its binding includes that, and its first barriers aren't those of the whole molecule. Whether a search finds such a form is partly chance, and can make similar precursors' binding differ by over 2 eV. The precursor's carbon has no sink in the model's main runs, so any that stays shuts the face, and limits the growth by assumption. A lack of deposition by the precursor alone, or a window's upper end, is therefore no sign that it's stable. In the other limit, if its carbon can also become graphite with no barrier, which may be too easy, the precursor alone first goes on depositing at 225 °C in rev-vdW-DF2. Only bare C atoms and chains become graphite, so any other fragments can jam the face, and delay that by over 100 K. RhO2 leaves as fast as its vapour pressure in the model allows at 350 to 425 °C in RPBE. That rate is an upper bound, and the pressure can be several powers of ten off, so any etching, onset or end of growth there is unsure. At 175 to 200 °C in rev-vdW-DF2; 200 °C in r²SCAN+rVV10; 200 to 225 °C in optB88-vdW; 50 °C in RPBE the cycles don't settle, but swing, and their mean is given. Such swings need the model's uniform layer, and may not be real. Up to 400 °C the film is etched as RhO2 in only some functionals (400 °C in RPBE), so that may be their error. At 400 °C that gas's vapour pressure is about 1e-16 Pa in rev-vdW-DF2, 1e-21 Pa in r²SCAN+rVV10, 1e-17 Pa in optB88-vdW and 1e-4 Pa in RPBE. Near or below the simulated amounts of O*, DFT's layers rebuild the face or react, so their saturation is unsure, and a real face may go on reacting.", "rev-vdW-DF2": 375.0, "r²SCAN+rVV10": 375.0, "optB88-vdW": 375.0, "RPBE": 225.0}], "agreement": {"margin": 25.0, "all methods but RPBE": {"on_each_member's_sign": {"agree": 3, "disagree": 0}, "on_each_pair's_order": {"agree": 0, "disagree": 0, "too_close_to_tell": 3}}, "all methods": {"on_each_member's_sign": {"agree": 3, "disagree": 0}, "on_each_pair's_order": {"agree": 0, "disagree": 0, "too_close_to_tell": 3}}, "r²SCAN+rVV10 against rev-vdW-DF2": {"on_each_member's_sign": {"agree": 3, "disagree": 0}, "on_each_pair's_order": {"agree": 0, "disagree": 0, "too_close_to_tell": 3}, "mean_difference": 16.7, "mean_absolute_difference_as_percent_of_the_mean_size": 4.8, "mean_absolute_difference_in_changes_between_members_as_percent_of_their_mean_size": 66.7}, "optB88-vdW against rev-vdW-DF2": {"on_each_member's_sign": {"agree": 3, "disagree": 0}, "on_each_pair's_order": {"agree": 2, "disagree": 0, "too_close_to_tell": 1}, "mean_difference": -41.7, "mean_absolute_difference_as_percent_of_the_mean_size": 11.9, "mean_absolute_difference_in_changes_between_members_as_percent_of_their_mean_size": 166.7}, "RPBE against rev-vdW-DF2": {"on_each_member's_sign": {"agree": 3, "disagree": 0}, "on_each_pair's_order": {"agree": 2, "disagree": 0, "too_close_to_tell": 1}, "mean_difference": -117.0, "mean_absolute_difference_as_percent_of_the_mean_size": 33.3, "mean_absolute_difference_in_changes_between_members_as_percent_of_their_mean_size": 133.3}}}]}